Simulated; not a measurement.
{"formula": "Bi3AsO7", "space_group": "P-1", "property": "orbital make-up of the electronic states", "method": {"name": "r²SCAN, with Löwdin's projections of the states", "program": "our DFT code", "known_error": "In our tests on 61 crystals, our DFT code and VASP agreed within 0.05 eV on a centre and 1 point on a share nine times in ten, but another choice of orbitals often changes a share by 10 to 60% of itself, and typically moves a centre by 0.1 eV, or by 0.3 for an early metal's d and 0.7 for a metal's p."}, "notes": ["Our DFT code projects the states on free atoms' orbitals, made orthogonal by Löwdin's method, and our own script averages over energy, so counts and shares are approximate.", "A shell's centre is the mean energy of the middle 80% of its filled states, over all its element's atoms, and its marks are the means around their 10% and 90% points. Its count includes its share of the bonds, so a formally empty shell has one too.", "What a shell has below the lowest energy that is counted, as in the 2s bands of N, O and F, is left out, so its count can be short.", "Energies are from the valence-band top, and states are counted down to −12 eV, or −17 for Bi 6s and As 4s. A shell may have gaps between its marks, so its centre is a mean and needn't be a level. Weight in a distant band can pull a mark far out, and the centre too.", "The shares of the highest filled and the lowest empty state are means over any states that are degenerate with them. Those within 0.3 eV can differ, since a flatter band nearby can outweigh that state.", "The rest of the states lies in shells that aren't named, such as most elements' outer s, or in no orbital, as between the atoms.", "These states are calculated without spin–orbit coupling, which would split Bi 6p.", "The remaining notes are on the crystal's structure and ground state.", "With spin–orbit coupling a gap in r²SCAN is usually too narrow, so it needn't be nearer the real one than the gap without."], "structure": {"cell": {"a": 6.341, "b": 7.135, "c": 7.455, "alpha": 74.3, "beta": 89.22, "gamma": 74.87}, "sites": [["Bi", "2i", 0.2324, 0.5858, 0.3506], ["Bi", "2i", 0.2637, 0.5101, 0.8703], ["Bi", "2i", 0.4877, 0.01, 0.2531], ["As", "1a", 0, 0, 0], ["As", "1b", 0, 0, 0.5], ["O", "2i", 0.0851, 0.9411, 0.2659], ["O", "2i", 0.1197, 0.7328, 0.6042], ["O", "2i", 0.1468, 0.737, 0.0314], ["O", "2i", 0.2487, 0.0744, 0.9451], ["O", "2i", 0.2632, 0.0522, 0.518], ["O", "2i", 0.455, 0.3774, 0.1733], ["O", "2i", 0.4675, 0.339, 0.6548]], "relaxed_in": "r²SCAN", "starting_structure": "a guess, made by putting other elements into another crystal's structure, and relaxing or resizing it with learned potentials"}, "values": {"filled_shells": {"Bi 6s": {"electrons_per_atom": 1.8, "centre_eV": -8.38, "lower_mark_eV": -10.6, "upper_mark_eV": -1.0}, "Bi 6p": {"electrons_per_atom": 1.4, "centre_eV": -3.92, "lower_mark_eV": -6.1, "upper_mark_eV": -1.7}, "As 4s": {"electrons_per_atom": 0.7, "centre_eV": -9.87, "lower_mark_eV": -11.1, "upper_mark_eV": -6.5}, "As 4p": {"electrons_per_atom": 1.2, "centre_eV": -5.84, "lower_mark_eV": -8.1, "upper_mark_eV": -3.4}, "O 2p": {"electrons_per_atom": 5.0, "centre_eV": -2.94, "lower_mark_eV": -6.9, "upper_mark_eV": -0.9}}, "shares_within_0.3_eV_of_the_valence_band_top_percent": {"O 2p": 77, "Bi 6s": 16, "Bi 6p": 4, "the rest": 2}, "shares_within_0.3_eV_of_the_conduction_band_bottom_percent": {"Bi 6p": 54, "O 2p": 17, "As 4s": 8, "Bi 6s": 2, "As 4p": 1, "the rest": 18}, "shares_of_the_highest_filled_state_percent": {"O 2p": 78, "Bi 6s": 17, "Bi 6p": 3, "the rest": 2}, "shares_of_the_lowest_empty_state_percent": {"Bi 6p": 54, "O 2p": 16, "As 4s": 9, "Bi 6s": 2, "As 4p": 1, "the rest": 19}}, "ground_state": {"method": "r²SCAN", "program": "our DFT code", "energy_above_hull_meV_per_atom": 63, "magnetic_order": "none"}, "notes_on_the_results": {"notes": ["The remaining notes are on the crystal's structure and ground state.", "Without spin–orbit coupling, a wide gap in r²SCAN of an oxide of Bi is typically within about 10% of the measured edge of absorption."]}, "run_times": {"this_property": ["Our DFT code, r²SCAN single point with density of states (22 atoms, 4×4×4 k-mesh, 648-point k-mesh for the density of states): 61 s on 16 vCPUs (AMD EPYC)."]}}